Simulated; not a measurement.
{"subject": "Diffusion of Si along the coincidence interface of Mo(110) with Ti-terminated TiN(111)", "series": ["Solutes and the host's own atoms diffusing along the coincidence interface of Mo(110) with Ti-terminated TiN(111), in which the moving element changes", "Diffusion of Si along interfaces of Mo (bcc), in which the liner or cap changes"], "method": "Plane-wave PAW r²SCAN, at a cutoff of 510 eV, with no spin–orbit coupling, zero-point energy, tunnelling or entropy. The periodic cell has 175 sites and one defect, 7.7 Å from its images. Its size is fixed, as are the atoms at its second interface, 13.5 Å away through the Mo and 9.6 Å on the other side. The perfect crystal's cell has 128 sites, and meshes that are about as dense. A learned potential proposed the defect's forms and the hops between them, some of several atoms at once, from 4.5 Å into the Mo, where heights are negative, to 1.0 Å beyond the interface. The guest wasn't tried on the sites of the TiN or inside that, where it may lie lower. An optimiser of ours then relaxed on r²SCAN's forces the forms that might be lowest, and the forms and saddles of the lowest routes, aiming at 0.03 eV/Å, on 4 k-points and with a Gaussian smearing of 0.25 eV. Those runs had no spin. Hops in which atoms pass from site to site in a ring round the cell were left out. Each relaxed hop was traced from end to end, in steps that move no atom by more than about 1 Å, so a short one may have no points but its ends and its top. No frequencies were calculated. Each energy is a single point on 24 k-points, with a search for lower electronic states, extrapolated from a smearing of 0.15 eV. There the program solves a few k-points and interpolates to the rest, and the search's trials take a coarser mesh. The other methods are such single points on r²SCAN's deciding structures, on 24 k-points, scaled to their own volume of Mo: PBEsol (480 eV, lengths × 0.9932) and RPBE (480 eV, lengths × 1.008). Lengths, charges and moments are r²SCAN's. A route is a chain of hops that carries Si on without end, at least partly along the named direction, and its migration barrier is its highest point over that defect's lowest form. A guest and its vacancy or extra atom travel together, within about half the cell's width, so routes on which they part are left out. Each activation energy counts from the lowest state in its own cell, so where the interface binds the mover it can have a higher one than the crystal and still carry more. An activation energy adds the cost of forming that defect from the lowest state of Si in the same cell, with the host's atoms taken from or given to the perfect crystal.", "known_errors": "In random cases without a gap, a second search, twice as hard and on another potential, changed the easiest direction's value by 0.03 eV on average (2% of the mean value), and by over 0.1 eV in 4 of 32, and the other direction's by 0.02 eV on average (1% of the mean value), and by over 0.1 eV in 3 of 32. In tests, mostly of metals' grain boundaries, a new search in a cell of about twice the area changed the easiest direction's value by 0.15 eV on average (8% of the mean value), and by over 0.1 eV in 7 of 12, and the other direction's by 0.13 eV on average (6% of the mean value), and by over 0.1 eV in 3 of 11. One ordered boundary or interface at 0 K isn't a real one, which is more disordered and has many routes.", "lab_check": "This sort missed its lab check, of activation energies along wires' interfaces. Differences between liners or caps were off by 0.39 eV, or 128% of their measured size. Real liners and caps are often amorphous, and ours are crystals.", "clean_interface": {"method": "r²SCAN", "surface_cells_of_wire_and_partner": [14, 13], "angle_between_their_shortest_lattice_vectors_deg": 0.8, "wire_strain_percent": 0, "partner_principal_strains_percent": [0.2, -2.7], "wire_thickness_A": 13.5, "partner_thickness_A": 9.7, "wire_atoms_in_a_full_layer": 14, "wire_atoms_added_at_the_interface": 0, "wires_outer_layers": [{"atoms": 14, "spacing_from_the_partners_first_layer_A": 2.35}], "pairs_across_the_interface": {"Mo-N": {"shortest_A": 3.59}, "Mo-Ti": {"shortest_A": 2.71, "within_3.77_A": {"pairs_per_nm2": 51.9, "mean_A": 3.07}}}, "work_of_separation_J_m2": 5.09, "work_of_parting_one_layer_within_the_wire_J_m2": 6.05, "found_by": "learned potentials' searches over translations and the number of the wire's atoms, with the lowest forms relaxed in r²SCAN. The orientation and termination were chosen, and the interface was kept sharp."}, "doubts": ["Some of these results are doubtful; see the notes after them."], "in_the_perfect_crystal": [{"defect": "Si on a site", "searched": {"PET-MAD": {"starts": 5, "forms": 1}, "r²SCAN": {"forms": 1}}, "forms": [{"form": "A", "Si": {"neighbours_A": {"Mo": [2.73, 2.74, 2.74, 2.74, 2.74, 2.74, 2.74, 2.74, 3.11, 3.11, 3.11, 3.11, 3.11, 3.11]}, "next_atom_beyond_those_A": 4.46, "Voronoi_volume_A3": 15.6, "from_the_nearest_Mo_site_A": 0.0, "Bader_charge_e": -0.56}, "over_the_lowest_form_eV": {"r²SCAN": 0.0}}], "lowest_form_over_the_lowest_state_of_Si_here_eV": {"r²SCAN": 0.0, "PBEsol": 0.0, "RPBE": 0.0}}, {"defect": "Si in place of Mo, with one Mo vacancy", "searched": {"PET-MAD": {"starts": 25, "forms": 6, "paths": 15}, "r²SCAN": {"forms": 2, "paths": 2}}, "forms": [{"form": "A", "Si": {"neighbours_A": {"Mo": [2.7, 2.7, 2.7, 2.76, 2.76, 2.76, 2.83, 3.02, 3.02, 3.02, 3.18, 3.18, 3.18]}, "next_atom_beyond_those_A": 4.35, "Voronoi_volume_A3": 17.2, "from_the_nearest_Mo_site_A": 0.11, "Bader_charge_e": -0.55}, "emptiest_Mo_site_before_it_was_emptied": {"neighbours_A": {"Mo": [2.73, 2.73, 2.73, 2.73, 2.73, 2.73, 2.73, 2.73, 3.15, 3.15, 3.15, 3.15, 3.15, 3.15]}, "next_atom_beyond_those_A": 4.46, "Voronoi_volume_A3": 15.6}, "nearest_atom_to_that_site_now_A": 2.62, "Si_to_that_A": 2.62, "over_the_lowest_form_eV": {"r²SCAN": 0.0}}, {"form": "B", "Si": {"neighbours_A": {"Mo": [2.72, 2.72, 2.72, 2.72, 2.74, 2.74, 2.74, 2.74, 3.1, 3.1, 3.1, 3.1, 3.13]}, "next_atom_beyond_those_A": 4.42, "Voronoi_volume_A3": 15.8, "from_the_nearest_Mo_site_A": 0.01, "Bader_charge_e": -0.62}, "emptiest_Mo_site_before_it_was_emptied": {"neighbours_A": {"Mo": [2.73, 2.73, 2.73, 2.73, 2.73, 2.73, 2.73, 2.73, 3.15, 3.15, 3.15, 3.15, 3.15, 3.15]}, "next_atom_beyond_those_A": 4.46, "Voronoi_volume_A3": 15.6}, "nearest_atom_to_that_site_now_A": 2.71, "Si_to_that_A": 3.14, "over_the_lowest_form_eV": {"r²SCAN": 0.19}}], "lowest_form_over_the_lowest_state_of_Si_here_eV": {"r²SCAN": 2.87, "PBEsol": 2.83, "RPBE": 2.6}, "main_hops": [{"hop": 1, "between_forms": ["A", "A"], "atoms_that_move_A": [["Si", 2.51]], "Si_at_the_top": {"neighbours_A": {"Mo": [2.61, 2.61, 2.61, 2.61, 2.61, 2.61]}, "next_atom_beyond_those_A": 3.41, "Voronoi_volume_A3": 18.9, "Bader_charge_e": -0.37}, "top_over_its_two_ends_eV": {"r²SCAN": [0.58, 0.58]}, "top_over_the_lowest_form_eV": {"r²SCAN": 0.58}}, {"hop": 2, "between_forms": ["A", "B"], "atoms_that_move_A": [["Mo", 2.66]], "Mo_at_the_top": {"neighbours_A": {"Mo": [2.62, 2.62, 2.69, 2.72, 2.72], "Si": [2.66]}, "next_atom_beyond_those_A": 3.2, "Voronoi_volume_A3": 19.2, "Bader_charge_e": 0.17}, "top_over_its_two_ends_eV": {"r²SCAN": [1.37, 1.17]}, "top_over_the_lowest_form_eV": {"r²SCAN": 1.37}}], "lowest_route_in_any_direction": {"hops_in_a_repeat": 5, "repeat_A": 2.74, "highest_hop": 2, "migration_barrier_eV": {"r²SCAN": 1.37, "PBEsol": 1.24, "RPBE": 1.19}}}, {"defect": "Si as an interstitial, or on a site beside an interstitial Mo atom", "not_calculated": "The learned potential put this defect's forms, and any routes that it found, over 1 eV above another's."}], "at_the_interface": [{"defect": "Si on a site", "searched": {"PET-MAD": {"starts": 44, "forms": 28}, "r²SCAN": {"forms": 10}}, "forms": [{"form": "A", "Si": {"height_A": -1.23, "neighbours_A": {"Mo": [2.65, 2.67, 2.68, 2.69, 2.76, 2.78, 3.04, 3.07, 3.09, 3.27], "Ti": [2.72, 3.04, 3.1]}, "next_atom_beyond_those_A": 3.58, "Voronoi_volume_A3": 15.9, "from_the_nearest_Mo_site_A": 0.08, "Bader_charge_e": -0.84}, "over_the_lowest_form_eV": {"r²SCAN": 0.0}}, {"form": "B", "Si": {"height_A": -1.15, "neighbours_A": {"Mo": [2.67, 2.69, 2.72, 2.74, 2.8, 2.82, 3.03, 3.11, 3.12, 3.2], "Ti": [2.73, 2.87, 3.03]}, "next_atom_beyond_those_A": 3.75, "Voronoi_volume_A3": 16.0, "from_the_nearest_Mo_site_A": 0.12, "Bader_charge_e": -0.89}, "over_the_lowest_form_eV": {"r²SCAN": 0.06}}, {"form": "C", "Si": {"height_A": -1.23, "neighbours_A": {"Mo": [2.66, 2.67, 2.69, 2.69, 2.76, 2.78, 3.05, 3.06, 3.13, 3.26], "Ti": [2.73, 2.98, 3.2]}, "next_atom_beyond_those_A": 3.59, "Voronoi_volume_A3": 16.0, "from_the_nearest_Mo_site_A": 0.15, "Bader_charge_e": -0.84}, "over_the_lowest_form_eV": {"r²SCAN": 0.07}}], "lowest_form_over_the_lowest_state_of_Si_here_eV": {"r²SCAN": 0.0, "PBEsol": 0.0, "RPBE": 0.0}}, {"defect": "Si in place of Mo, with one Mo vacancy", "searched": {"PET-MAD": {"starts": 312, "forms": 285, "paths": 578}, "r²SCAN": {"forms": 32, "paths": 16, "further_tops_looked_at": 10}}, "forms": [{"form": "A", "Si": {"height_A": -1.16, "neighbours_A": {"Mo": [2.62, 2.66, 2.71, 2.74, 2.85, 2.97, 3.06, 3.12], "Ti": [2.76, 2.77, 3.11]}, "next_atom_beyond_those_A": 3.39, "Voronoi_volume_A3": 17.2, "from_the_nearest_Mo_site_A": 0.23, "Bader_charge_e": -0.94}, "emptiest_Mo_site_before_it_was_emptied": {"height_A": -1.21, "neighbours_A": {"Mo": [2.68, 2.68, 2.69, 2.71, 2.74, 2.75, 3.12, 3.14, 3.19, 3.22], "Ti": [2.73, 3.05, 3.12]}, "next_atom_beyond_those_A": 3.61, "Voronoi_volume_A3": 16.2}, "nearest_atom_to_that_site_now_A": 2.62, "Si_to_that_A": 2.89, "over_the_lowest_form_eV": {"r²SCAN": 0.0}}, {"form": "B", "Si": {"height_A": -1.18, "neighbours_A": {"Mo": [2.65, 2.72, 2.73, 2.76, 2.79, 2.95, 3.16, 3.18, 3.26], "Ti": [2.69, 2.95, 3.17]}, "next_atom_beyond_those_A": 3.56, "Voronoi_volume_A3": 18.0, "from_the_nearest_Mo_site_A": 0.14, "Bader_charge_e": -0.85}, "emptiest_Mo_site_before_it_was_emptied": {"height_A": -1.2, "neighbours_A": {"Mo": [2.66, 2.69, 2.71, 2.71, 2.73, 2.75, 3.13, 3.14, 3.15, 3.22], "Ti": [2.72, 3.0, 3.15]}, "next_atom_beyond_those_A": 3.6, "Voronoi_volume_A3": 16.1}, "nearest_atom_to_that_site_now_A": 2.56, "Si_to_that_A": 2.56, "over_the_lowest_form_eV": {"r²SCAN": 0.04}}, {"form": "C", "Si": {"height_A": -1.18, "neighbours_A": {"Mo": [2.66, 2.72, 2.74, 2.75, 2.8, 2.96, 3.16, 3.17, 3.31], "Ti": [2.7, 2.91, 3.29]}, "next_atom_beyond_those_A": 3.58, "Voronoi_volume_A3": 18.1, "from_the_nearest_Mo_site_A": 0.06, "Bader_charge_e": -0.86}, "emptiest_Mo_site_before_it_was_emptied": {"height_A": -1.21, "neighbours_A": {"Mo": [2.68, 2.68, 2.69, 2.71, 2.74, 2.75, 3.12, 3.14, 3.19, 3.22], "Ti": [2.73, 3.05, 3.12]}, "next_atom_beyond_those_A": 3.61, "Voronoi_volume_A3": 16.2}, "nearest_atom_to_that_site_now_A": 2.58, "Si_to_that_A": 2.63, "over_the_lowest_form_eV": {"r²SCAN": 0.07}}, {"form": "D", "Si": {"height_A": -1.21, "neighbours_A": {"Mo": [2.63, 2.7, 2.72, 2.76, 2.76, 3.01, 3.05, 3.06, 3.07], "Ti": [2.71, 2.89, 3.25]}, "next_atom_beyond_those_A": 3.57, "Voronoi_volume_A3": 17.3, "from_the_nearest_Mo_site_A": 0.05, "Bader_charge_e": -0.9}, "emptiest_Mo_site_before_it_was_emptied": {"height_A": -1.19, "neighbours_A": {"Mo": [2.68, 2.7, 2.72, 2.73, 2.74, 2.76, 3.12, 3.15, 3.2, 3.22], "Ti": [2.74, 2.94, 3.27]}, "next_atom_beyond_those_A": 3.61, "Voronoi_volume_A3": 16.4}, "nearest_atom_to_that_site_now_A": 2.47, "Si_to_that_A": 2.75, "over_the_lowest_form_eV": {"r²SCAN": 0.1}}, {"form": "E", "Si": {"height_A": -1.24, "neighbours_A": {"Mo": [2.67, 2.69, 2.7, 2.7, 2.77, 2.98, 3.07, 3.17, 3.2], "Ti": [2.72, 2.9, 3.34]}, "next_atom_beyond_those_A": 3.6, "Voronoi_volume_A3": 17.5, "from_the_nearest_Mo_site_A": 0.05, "Bader_charge_e": -0.87}, "emptiest_Mo_site_before_it_was_emptied": {"height_A": -1.18, "neighbours_A": {"Mo": [2.67, 2.71, 2.72, 2.72, 2.74, 2.76, 3.12, 3.13, 3.16, 3.19], "Ti": [2.71, 2.9, 3.24]}, "next_atom_beyond_those_A": 3.59, "Voronoi_volume_A3": 16.1}, "nearest_atom_to_that_site_now_A": 2.61, "Si_to_that_A": 2.71, "over_the_lowest_form_eV": {"r²SCAN": 0.15}}, {"form": "F", "Si": {"height_A": -1.21, "neighbours_A": {"Mo": [2.61, 2.62, 2.68, 2.69, 2.81, 3.0, 3.03, 3.1], "Ti": [2.72, 2.99, 3.01]}, "next_atom_beyond_those_A": 3.44, "Voronoi_volume_A3": 17.1, "from_the_nearest_Mo_site_A": 0.18, "Bader_charge_e": -0.88}, "emptiest_Mo_site_before_it_was_emptied": {"height_A": -1.17, "neighbours_A": {"Mo": [2.71, 2.72, 2.72, 2.74, 2.75, 2.78], "Ti": [2.79, 2.84]}, "next_atom_beyond_those_A": 3.14, "Voronoi_volume_A3": 16.5}, "nearest_atom_to_that_site_now_A": 2.66, "Si_to_that_A": 2.89, "over_the_lowest_form_eV": {"r²SCAN": 0.2}}, {"form": "G", "Si": {"height_A": -1.22, "neighbours_A": {"Mo": [2.64, 2.65, 2.65, 2.68, 2.73, 2.75, 2.99, 3.08, 3.3], "Ti": [2.72, 3.0, 3.09]}, "next_atom_beyond_those_A": 3.57, "Voronoi_volume_A3": 15.9, "from_the_nearest_Mo_site_A": 0.08, "Bader_charge_e": -0.93}, "emptiest_Mo_site_before_it_was_emptied": {"height_A": -3.43, "neighbours_A": {"Mo": [2.7, 2.71, 2.72, 2.72, 2.73, 2.73, 2.74, 2.78, 3.13, 3.13, 3.14, 3.15, 3.16, 3.16]}, "next_atom_beyond_those_A": 4.43, "Voronoi_volume_A3": 15.6}, "nearest_atom_to_that_site_now_A": 2.67, "Si_to_that_A": 3.16, "over_the_lowest_form_eV": {"r²SCAN": 0.33}}], "lowest_form_over_the_lowest_state_of_Si_here_eV": {"r²SCAN": 2.6, "PBEsol": 2.61, "RPBE": 2.36}, "main_hops": [{"hop": 1, "between_forms": ["D", "E"], "atoms_that_move_A": [["Si", 2.74]], "Si_at_the_top": {"height_A": -1.11, "neighbours_A": {"Ti": [2.56, 3.0], "Mo": [2.56, 2.57, 2.64, 2.74]}, "next_atom_beyond_those_A": 3.26, "Voronoi_volume_A3": 19.4, "Bader_charge_e": -0.74}, "top_over_its_two_ends_eV": {"r²SCAN": [0.77, 0.73]}, "top_over_the_lowest_form_eV": {"r²SCAN": 0.87}}, {"hop": 2, "between_forms": ["one that isn't listed", "E"], "atoms_that_move_A": [["Mo", 2.65]], "Mo_at_the_top": {"height_A": -2.52, "neighbours_A": {"Mo": [2.61, 2.68, 2.68, 2.69, 2.8], "Si": [2.62]}, "next_atom_beyond_those_A": 3.12, "Voronoi_volume_A3": 18.8, "Bader_charge_e": 0.14}, "top_over_the_lowest_form_eV": {"r²SCAN": 1.31}}, {"hop": 3, "between_forms": ["one that isn't listed", "G"], "atoms_that_move_A": [["Mo", 2.56]], "Mo_at_the_top": {"height_A": -2.54, "neighbours_A": {"Mo": [2.63, 2.65, 2.66, 2.69, 2.82], "Si": [2.65]}, "next_atom_beyond_those_A": 3.12, "Voronoi_volume_A3": 18.7, "Bader_charge_e": 0.16}, "top_over_the_lowest_form_eV": {"r²SCAN": 1.33}}, {"hop": 4, "between_forms": ["F", "G"], "atoms_that_move_A": [["Mo", 2.64]], "Mo_at_the_top": {"height_A": -2.58, "neighbours_A": {"Mo": [2.62, 2.66, 2.68, 2.68, 2.83, 3.11, 3.15, 3.21], "Si": [2.71]}, "next_atom_beyond_those_A": 3.38, "Voronoi_volume_A3": 19.2, "Bader_charge_e": 0.18}, "top_over_its_two_ends_eV": {"r²SCAN": [1.19, 1.05]}, "top_over_the_lowest_form_eV": {"r²SCAN": 1.38}}], "lowest_route_along_[-111]": {"hops_in_a_repeat": 16, "repeat_A": {"[-111]": 7.28, "[1-12]": 2.57}, "highest_hop": 4, "migration_barrier_eV": {"r²SCAN": 1.38, "PBEsol": 1.26, "RPBE": 1.22}}, "lowest_route_along_[1-12]": {"hops_in_a_repeat": 16, "repeat_A": {"[-111]": 7.28, "[1-12]": 2.57}, "highest_hop": 4, "migration_barrier_eV": {"r²SCAN": 1.38, "PBEsol": 1.26, "RPBE": 1.22}}}, {"defect": "Si as an interstitial, or on a site beside an interstitial Mo atom", "searched": {"PET-MAD": {"starts": 332, "forms": 83, "paths": 583}, "r²SCAN": {"forms": 14, "paths": 11, "further_tops_looked_at": 15}}, "forms": [{"form": "A", "Si": {"height_A": -0.47, "neighbours_A": {"Mo": [2.27, 2.28, 2.42, 2.44], "Ti": [2.37, 2.39]}, "next_atom_beyond_those_A": 2.88, "Voronoi_volume_A3": 12.2, "from_the_nearest_Mo_site_A": 1.74, "Bader_charge_e": -0.91}, "over_the_lowest_form_eV": {"r²SCAN": 0.0}}, {"form": "B", "Si": {"height_A": -0.48, "neighbours_A": {"Mo": [2.26, 2.29, 2.43, 2.44], "Ti": [2.37, 2.4]}, "next_atom_beyond_those_A": 2.86, "Voronoi_volume_A3": 12.3, "from_the_nearest_Mo_site_A": 1.59, "Bader_charge_e": -0.91}, "over_the_lowest_form_eV": {"r²SCAN": 0.04}}, {"form": "C", "Si": {"height_A": -0.48, "neighbours_A": {"Mo": [2.27, 2.28, 2.41, 2.44], "Ti": [2.36, 2.42]}, "next_atom_beyond_those_A": 2.87, "Voronoi_volume_A3": 12.3, "from_the_nearest_Mo_site_A": 1.61, "Bader_charge_e": -0.9}, "over_the_lowest_form_eV": {"r²SCAN": 0.07}}, {"form": "D", "Si": {"height_A": -1.09, "neighbours_A": {"Mo": [2.31, 2.39, 2.4, 2.62, 2.81, 2.81, 2.85], "Ti": [2.75, 2.87]}, "next_atom_beyond_those_A": 3.02, "Voronoi_volume_A3": 13.9, "from_the_nearest_Mo_site_A": 0.74, "Bader_charge_e": -0.59}, "Mo_atom_farthest_off_a_site": {"height_A": -1.08, "neighbours_A": {"Mo": [2.31, 2.37, 2.59, 2.73, 2.77, 2.78], "Ti": [2.73, 2.89, 3.02]}, "next_atom_beyond_those_A": 3.34, "Voronoi_volume_A3": 14.9, "from_the_nearest_Mo_site_A": 1.25}, "Si_to_that_A": 4.08, "host_atoms_well_off_their_sites": 3, "over_the_lowest_form_eV": {"r²SCAN": 1.39}}, {"form": "E", "Si": {"height_A": -0.58, "neighbours_A": {"Mo": [2.25, 2.31, 2.37, 2.45, 2.78], "Ti": [2.34, 2.59]}, "next_atom_beyond_those_A": 2.92, "Voronoi_volume_A3": 12.6, "from_the_nearest_Mo_site_A": 1.21, "Bader_charge_e": -0.78}, "Mo_atom_farthest_off_a_site": {"height_A": -1.18, "neighbours_A": {"Si": [2.25], "Mo": [2.45, 2.49, 2.53, 2.54], "Ti": [2.62]}, "next_atom_beyond_those_A": 3.19, "Voronoi_volume_A3": 14.6, "from_the_nearest_Mo_site_A": 1.27}, "Si_to_that_A": 2.25, "host_atoms_well_off_their_sites": 1, "over_the_lowest_form_eV": {"r²SCAN": 1.71}}], "lowest_form_over_the_lowest_state_of_Si_here_eV": {"r²SCAN": 2.61, "PBEsol": 2.64, "RPBE": 2.4}, "main_hops": [{"hop": 1, "between_forms": ["E", "D"], "atoms_that_move_A": [["Mo", 2.62], ["Mo", 1.71], ["Mo", 1.52], ["Si", 1.18]], "Si_at_the_top": {"height_A": -0.74, "neighbours_A": {"Mo": [2.29, 2.32, 2.53, 2.63, 2.72], "Ti": [2.46, 2.66, 2.79]}, "next_atom_beyond_those_A": 2.94, "Voronoi_volume_A3": 13.4, "Bader_charge_e": -0.8}, "top_over_its_two_ends_eV": {"r²SCAN": [0.44, 0.76]}, "top_over_the_lowest_form_eV": {"r²SCAN": 2.15}}], "lowest_route_along_[-111]": {"highest_hop": 1, "migration_barrier_eV": {"r²SCAN": 2.15, "PBEsol": 2.1, "RPBE": 2.04}}, "lowest_route_along_[1-12]": {"highest_hop": 1, "migration_barrier_eV": {"r²SCAN": 2.15, "PBEsol": 2.1, "RPBE": 2.04}}}], "result": {"in the perfect crystal": {"carried_in_r²SCAN_by": "Si in place of Mo, with one Mo vacancy", "activation_energy_eV": {"r²SCAN": 4.24, "PBEsol": 4.08, "RPBE": 3.79}}, "along [-111]": {"carried_in_r²SCAN_by": "Si in place of Mo, with one Mo vacancy", "activation_energy_eV": {"r²SCAN": 3.98, "PBEsol": 3.87, "RPBE": 3.58}}, "along [1-12]": {"carried_in_r²SCAN_by": "Si in place of Mo, with one Mo vacancy", "activation_energy_eV": {"r²SCAN": 3.98, "PBEsol": 3.87, "RPBE": 3.58}}, "segregation_energy_eV_negative_if_bound": {"r²SCAN": -0.45, "PBEsol": -0.4, "RPBE": -0.42}, "easiest_top_over_the_lowest_state_in_the_perfect_crystal_eV": {"r²SCAN": 3.53, "PBEsol": 3.47, "RPBE": 3.16}, "easiest_direction_less_the_perfect_crystal_eV": {"r²SCAN": -0.26, "PBEsol": -0.21, "RPBE": -0.21}, "agreement": "The methods agree on the sign. In r²SCAN, PBEsol and RPBE the activation energy is lower along the interface. They span 0.05 eV, or 19% of the largest.", "with_the_segregation_energy_counted": {"about": "That difference plus the segregation energy is the change in the activation energy of the flux of Si, while it's dilute and in equilibrium with the perfect crystal. A strongly bound one soon fills its sites, and then gains less.", "easiest_direction_less_the_perfect_crystal_eV": {"r²SCAN": -0.71, "PBEsol": -0.61, "RPBE": -0.63}, "agreement": "The methods agree on the sign. In r²SCAN, PBEsol and RPBE that flux has a lower activation energy along the interface. They span 0.10 eV, or 14% of the largest."}, "log10_rates": {"about": "The common logarithm of (kT/h) exp(−E/kT), per second, with that activation energy as E. The prefactor is assumed, and entropies and correlation are left out, so it may be off by a few powers of ten.", "at_100_C": {"easiest direction": {"r²SCAN": -40.9, "PBEsol": -39.4, "RPBE": -35.5, "spread": 5.4}, "perfect crystal": {"r²SCAN": -44.4, "PBEsol": -42.2, "RPBE": -38.3, "spread": 6.1}}, "at_400_C": {"easiest direction": {"r²SCAN": -16.7, "PBEsol": -15.8, "RPBE": -13.7, "spread": 3.0}, "perfect crystal": {"r²SCAN": -18.6, "PBEsol": -17.4, "RPBE": -15.2, "spread": 3.4}}}}, "structures": {"of": "Si in place of Mo, with one Mo vacancy, at the interface, relaxed in r²SCAN", "cell_A": [[7.2762, 2.5725, 0.0], [-1.819, 12.8626, 0.0], [1.4082, 1.3979, 23.1221]], "interface_at_z_A": 11.56, "symbols": "N N N N N N N N N N N N N Ti Ti Ti Ti Ti Ti Ti Ti Ti Ti Ti Ti Ti Mo Mo Mo Mo Mo Mo Mo Mo Mo Mo Mo Mo Mo Mo Ti Ti Ti Ti Ti Ti Ti Ti Ti Ti Ti Ti Ti N N N N N N N N N N N N N Ti Ti Ti Ti Ti Ti Ti Ti Ti Ti Ti Ti Ti N N N N N N N N N N N N N Ti Ti Ti Ti Ti Ti Ti Ti Ti Ti Ti Ti Ti Mo Mo Mo Mo Mo Mo Mo Mo Mo Mo Mo Mo Mo Mo Mo Mo Mo Mo Mo Mo Mo Mo Mo Mo Mo Mo Mo Mo Mo Mo Mo Mo Mo Mo Mo Mo Mo Mo Mo Mo Mo Mo Mo Mo Mo Mo Mo Mo Mo Mo Mo Mo Mo Mo Mo Mo Mo Mo Mo Mo Mo Mo Mo Mo Mo Mo Mo Mo Si", "lowest_form_A": [[0.02, 13.75, 18.85], [1.5, 11.16, 18.86], [6.19, 3.46, 18.85], [5.85, 13.73, 18.86], [7.36, 11.15, 18.87], [1.68, 6.02, 18.86], [2.94, 13.74, 18.85], [4.42, 11.15, 18.86], [5.99, 8.58, 18.86], [7.6, 6.03, 18.85], [3.03, 8.58, 18.87], [4.64, 6.02, 18.85], [3.26, 3.46, 18.85], [1.85, 2.61, 20.04], [1.47, 12.88, 20.05], [6.18, 5.19, 20.03], [5.85, 15.46, 20.05], [-0.0, 10.3, 20.05], [1.55, 7.74, 20.03], [4.77, 2.6, 20.05], [4.37, 12.88, 20.05], [5.86, 10.31, 20.04], [7.5, 7.76, 20.02], [2.92, 10.3, 20.05], [4.52, 7.74, 20.02], [3.21, 5.19, 20.02], [-0.44, 14.19, 22.39], [3.23, 3.9, 22.43], [2.43, 6.52, 22.39], [1.53, 9.12, 22.4], [0.56, 11.66, 22.37], [5.93, 3.9, 22.41], [5.13, 6.5, 22.4], [4.26, 9.12, 22.4], [3.32, 11.68, 22.38], [2.31, 14.2, 22.38], [7.82, 6.48, 22.42], [6.98, 9.1, 22.39], [6.07, 11.69, 22.39], [5.07, 14.22, 22.37], [4.4, 12.9, 12.78], [6.04, 10.33, 12.77], [1.4, 12.9, 12.71], [3.01, 10.31, 12.64], [4.69, 7.76, 12.69], [6.18, 5.18, 12.73], [0.06, 10.31, 12.74], [1.72, 7.75, 12.74], [3.28, 5.18, 12.72], [4.71, 2.59, 12.72], [0.35, 5.18, 12.73], [1.8, 2.6, 12.73], [5.79, 15.47, 12.74], [2.95, 12.03, 13.85], [4.54, 9.49, 13.86], [0.02, 12.03, 13.93], [1.6, 9.48, 13.89], [3.19, 6.91, 13.9], [4.7, 4.32, 13.92], [5.91, 12.04, 13.94], [0.25, 6.91, 13.91], [1.78, 4.33, 13.92], [3.26, 1.74, 13.92], [6.12, 6.91, 13.9], [7.61, 4.32, 13.93], [4.37, 14.6, 13.94], [2.91, 13.74, 15.11], [4.45, 11.18, 15.1], [-0.02, 13.75, 15.13], [1.54, 11.18, 15.1], [3.1, 8.62, 15.11], [4.64, 6.05, 15.12], [5.86, 13.74, 15.14], [0.16, 8.62, 15.13], [1.7, 6.05, 15.13], [3.23, 3.47, 15.12], [6.03, 8.62, 15.11], [7.58, 6.05, 15.13], [6.15, 3.46, 15.13], [1.48, 12.88, 16.39], [3.01, 10.31, 16.38], [5.83, 15.46, 16.39], [0.08, 10.32, 16.39], [1.64, 7.75, 16.38], [3.2, 5.17, 16.38], [4.41, 12.88, 16.39], [5.96, 10.32, 16.38], [7.53, 7.75, 16.37], [1.79, 2.6, 16.38], [4.58, 7.75, 16.37], [6.14, 5.17, 16.38], [4.72, 2.6, 16.39], [1.47, 14.6, 17.65], [2.98, 12.02, 17.64], [7.63, 4.32, 17.66], [0.05, 12.02, 17.65], [1.56, 9.44, 17.64], [3.12, 6.88, 17.64], [4.4, 14.6, 17.65], [5.9, 12.01, 17.65], [7.45, 9.44, 17.64], [1.75, 4.31, 17.65], [4.5, 9.44, 17.64], [6.08, 6.88, 17.64], [4.69, 4.32, 17.65], [4.59, 14.1, 1.48], [0.95, 1.23, 1.5], [0.05, 3.81, 1.53], [6.44, 8.96, 1.5], [5.51, 11.54, 1.48], [1.86, 14.1, 1.49], [2.77, 3.81, 1.53], [1.89, 6.38, 1.52], [0.97, 8.96, 1.48], [0.04, 11.53, 1.48], [5.49, 3.81, 1.51], [4.61, 6.39, 1.53], [3.7, 8.96, 1.49], [2.78, 11.54, 1.47], [3.68, 12.81, 3.72], [5.5, 15.38, 3.73], [6.42, 5.08, 3.74], [5.5, 7.66, 3.73], [4.6, 10.24, 3.72], [0.95, 12.81, 3.72], [1.86, 2.52, 3.74], [0.95, 5.09, 3.73], [0.04, 7.66, 3.72], [-0.86, 10.24, 3.72], [4.59, 2.51, 3.74], [3.68, 5.09, 3.74], [2.76, 7.67, 3.73], [1.87, 10.24, 3.72], [2.76, 11.52, 5.96], [4.59, 14.08, 5.97], [5.5, 3.79, 5.98], [4.58, 6.37, 5.96], [3.68, 8.94, 5.96], [0.05, 11.51, 5.98], [0.96, 1.21, 5.98], [0.03, 3.81, 5.99], [6.4, 8.96, 5.96], [5.5, 11.52, 5.95], [1.86, 14.08, 5.97], [2.76, 3.8, 5.98], [1.85, 6.37, 5.96], [0.96, 8.96, 5.97], [1.89, 10.22, 8.23], [3.71, 12.8, 8.19], [4.61, 2.5, 8.22], [3.66, 5.06, 8.2], [2.71, 7.64, 8.17], [-0.86, 10.23, 8.17], [5.52, 15.38, 8.2], [6.41, 5.08, 8.21], [5.43, 7.66, 8.21], [4.55, 10.23, 8.18], [1.0, 12.79, 8.21], [1.86, 2.51, 8.21], [0.92, 5.08, 8.21], [-0.0, 7.64, 8.16], [0.79, 8.91, 10.38], [1.97, 14.1, 10.38], [2.76, 3.78, 10.42], [1.77, 6.35, 10.39], [5.45, 11.55, 10.38], [4.7, 14.11, 10.41], [5.53, 3.8, 10.42], [4.51, 6.32, 10.38], [0.16, 11.57, 10.37], [1.02, 1.24, 10.42], [7.26, 6.37, 10.4], [6.24, 8.93, 10.39], [3.5, 8.77, 10.4]], "top_of_the_easiest_route_A": [[0.02, 13.75, 18.85], [1.5, 11.16, 18.86], [6.19, 3.46, 18.85], [5.85, 13.73, 18.86], [7.36, 11.15, 18.87], [1.68, 6.02, 18.86], [2.94, 13.74, 18.85], [4.42, 11.15, 18.86], [5.99, 8.58, 18.86], [7.6, 6.03, 18.85], [3.03, 8.58, 18.87], [4.64, 6.02, 18.85], [3.26, 3.46, 18.85], [1.85, 2.61, 20.04], [1.47, 12.88, 20.05], [6.18, 5.19, 20.03], [5.85, 15.46, 20.05], [-0.0, 10.3, 20.05], [1.55, 7.74, 20.03], [4.77, 2.6, 20.05], [4.37, 12.88, 20.05], [5.86, 10.31, 20.04], [7.5, 7.76, 20.02], [2.92, 10.3, 20.05], [4.52, 7.74, 20.02], [3.21, 5.19, 20.02], [-0.44, 14.19, 22.39], [3.23, 3.9, 22.43], [2.43, 6.52, 22.39], [1.53, 9.12, 22.4], [0.56, 11.66, 22.37], [5.93, 3.9, 22.41], [5.13, 6.5, 22.4], [4.26, 9.12, 22.4], [3.32, 11.68, 22.38], [2.31, 14.2, 22.38], [7.82, 6.48, 22.42], [6.98, 9.1, 22.39], [6.07, 11.69, 22.39], [5.07, 14.22, 22.37], [4.36, 12.89, 12.74], [5.98, 10.33, 12.8], [1.42, 12.88, 12.7], [2.95, 10.31, 12.65], [4.63, 7.75, 12.68], [6.18, 5.18, 12.71], [0.01, 10.31, 12.75], [1.63, 7.74, 12.76], [3.26, 5.19, 12.72], [4.7, 2.6, 12.72], [0.32, 5.18, 12.72], [1.8, 2.61, 12.72], [5.79, 15.46, 12.73], [2.92, 12.01, 13.88], [4.5, 9.48, 13.85], [0.0, 12.03, 13.93], [1.56, 9.47, 13.91], [3.15, 6.92, 13.89], [4.69, 4.33, 13.91], [5.87, 12.04, 13.95], [0.19, 6.9, 13.93], [1.76, 4.34, 13.91], [3.25, 1.74, 13.92], [6.08, 6.92, 13.89], [7.6, 4.32, 13.92], [4.36, 14.6, 13.93], [2.9, 13.74, 15.11], [4.43, 11.17, 15.1], [-0.03, 13.75, 15.12], [1.51, 11.18, 15.11], [3.07, 8.62, 15.1], [4.62, 6.05, 15.11], [5.83, 13.74, 15.14], [0.12, 8.61, 15.14], [1.68, 6.05, 15.12], [3.21, 3.47, 15.12], [6.0, 8.62, 15.11], [7.56, 6.05, 15.12], [6.14, 3.46, 15.12], [1.47, 12.89, 16.39], [3.0, 10.31, 16.38], [5.82, 15.46, 16.39], [0.06, 10.32, 16.39], [1.62, 7.75, 16.38], [3.19, 5.17, 16.38], [4.4, 12.88, 16.39], [5.94, 10.32, 16.39], [7.51, 7.75, 16.37], [1.78, 2.6, 16.38], [4.56, 7.75, 16.37], [6.12, 5.18, 16.38], [4.71, 2.6, 16.38], [1.47, 14.6, 17.65], [2.97, 12.02, 17.64], [7.63, 4.32, 17.65], [0.05, 12.02, 17.65], [1.56, 9.44, 17.64], [3.12, 6.88, 17.64], [4.39, 14.6, 17.65], [5.9, 12.01, 17.65], [7.44, 9.44, 17.64], [1.74, 4.31, 17.64], [4.5, 9.44, 17.64], [6.07, 6.88, 17.64], [4.69, 4.32, 17.65], [4.61, 14.11, 1.49], [0.97, 1.24, 1.5], [0.07, 3.82, 1.53], [6.46, 8.97, 1.5], [5.53, 11.55, 1.48], [1.88, 14.1, 1.49], [2.79, 3.82, 1.53], [1.91, 6.4, 1.51], [0.99, 8.98, 1.49], [0.07, 11.54, 1.47], [5.52, 3.82, 1.51], [4.63, 6.4, 1.53], [3.73, 8.98, 1.49], [2.8, 11.55, 1.48], [3.73, 12.82, 3.72], [5.54, 15.39, 3.73], [6.46, 5.1, 3.74], [5.54, 7.68, 3.74], [4.64, 10.25, 3.73], [1.0, 12.82, 3.73], [1.91, 2.53, 3.73], [0.99, 5.12, 3.74], [0.08, 7.68, 3.73], [-0.82, 10.24, 3.73], [4.64, 2.52, 3.74], [3.72, 5.11, 3.74], [2.81, 7.69, 3.74], [1.91, 10.25, 3.72], [2.86, 11.53, 5.98], [4.66, 14.1, 5.98], [5.57, 3.81, 5.97], [4.66, 6.38, 5.95], [3.74, 8.98, 5.97], [0.1, 11.54, 5.96], [1.03, 1.24, 5.98], [0.11, 3.82, 5.96], [6.44, 8.99, 6.0], [5.55, 11.52, 5.99], [1.93, 14.11, 5.96], [2.84, 3.82, 5.97], [1.92, 6.4, 5.96], [1.0, 8.96, 5.96], [1.92, 10.28, 8.13], [3.8, 12.84, 8.18], [4.68, 2.54, 8.2], [3.74, 5.11, 8.2], [2.84, 7.66, 8.13], [-0.77, 10.23, 8.2], [5.6, 15.4, 8.21], [6.49, 5.1, 8.2], [5.57, 7.64, 8.14], [4.37, 9.89, 8.98], [1.07, 12.83, 8.21], [1.94, 2.54, 8.2], [1.01, 5.1, 8.18], [0.12, 7.7, 8.2], [1.39, 9.08, 10.35], [2.0, 14.18, 10.4], [2.82, 3.83, 10.4], [1.9, 6.38, 10.39], [5.72, 11.65, 10.44], [4.76, 14.14, 10.41], [5.58, 3.84, 10.41], [4.59, 6.44, 10.33], [0.29, 11.58, 10.4], [1.07, 1.26, 10.42], [7.34, 6.39, 10.38], [6.5, 9.05, 10.38], [2.97, 11.73, 10.37]]}, "notes_on_the_results": {"doubts": ["For Si as an interstitial, or on a site beside an interstitial Mo atom, at the interface: its highest hop along [-111] moves 4 atoms at once, by 7.0 Å in all, in a cell only 7.7 Å wide, so its barrier may depend on that width.", "For Si as an interstitial, or on a site beside an interstitial Mo atom, at the interface: its highest hop along [1-12] moves 4 atoms at once, by 7.0 Å in all, in a cell only 7.7 Å wide, so its barrier may depend on that width."]}, "run_times": ["search for forms and paths on the learned potential PET-MAD, 25 runs (127 to 176 atoms): 2 to 3,195 s each on 8 vCPUs (AMD EPYC, Intel Xeon).", "search for forms and paths on the learned potential PET-MAD, 2 runs (174 to 176 atoms): 1,854 to 4,997 s each on 16 vCPUs (Intel Xeon).", "r²SCAN relaxations of forms, paths and saddles in the DFT code, 89 runs (174 to 176 atoms): 195 to 4,173 s each on 16 vCPUs (AMD EPYC, Intel Xeon).", "r²SCAN single point, with a search for lower electronic states, in the DFT code, 25 runs (127 to 176 atoms): 34 to 84 s each on one H100.", "PBEsol stresses of the perfect crystal, for its lattice, in the DFT code (1 atoms): 5 s on 16 vCPUs (AMD EPYC).", "PBEsol single point, with a search for lower electronic states, in the DFT code, 12 runs (127 to 176 atoms): 27 to 44 s each on one H100.", "RPBE stresses of the perfect crystal, for its lattice, in the DFT code (1 atoms): 4 s on 16 vCPUs (AMD EPYC).", "RPBE single point, with a search for lower electronic states, in the DFT code, 12 runs (127 to 176 atoms): 19 to 58 s each on one H100.", "r²SCAN single point, with a search for lower electronic states, in the DFT code (175 atoms): 56 s on one H200.", "PBEsol single point, with a search for lower electronic states, in the DFT code (175 atoms): 27 s on one H200.", "RPBE single point, with a search for lower electronic states, in the DFT code (175 atoms): 27 s on one H200.", "r²SCAN relaxations of forms, paths and saddles in the DFT code, 5 runs (127 to 128 atoms): 593 to 1,480 s each on 8 vCPUs (AMD EPYC, Intel Xeon).", "r²SCAN single point, with a search for lower electronic states, in the DFT code (128 atoms): 387 s on 16 vCPUs (AMD EPYC).", "PBEsol single point, with a search for lower electronic states, in the DFT code (128 atoms): 217 s on 16 vCPUs (AMD EPYC).", "RPBE single point, with a search for lower electronic states, in the DFT code (128 atoms): 160 s on 16 vCPUs (AMD EPYC)."]}